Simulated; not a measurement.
{"material": "Pm-3m YPd₃(100) on P6₃/mmc YSF(10-10)", "family": "metals on semiconductors and insulators", "design": {"substrate": "YSF", "film": "YPd3", "fit": 1}, "method": "One abrupt interface between two stoichiometric slabs in vacuum, at 0 K, with the film strained to the substrate. Indices are on the axes of each space group's standard setting. Each crystal was relaxed beforehand in r²SCAN+rVV10 in VASP. The learned potential PET-MAD ranked its faces and endings, and with D3 chose the arrangement, and but for magnetic metals and some other magnets set the film's thinning and inner displacements and each slab's far face, which DFT holds as they are. r²SCAN+rVV10 in our DFT code (PAW, 480 eV, dipole correction) relaxed up to 6 Å on each side of the interface, and the same atoms of each slab alone, for up to three pairs of endings. The values are those of the pair with the highest work of separation less the cost of its two cuts, which is the potential's less what the bare slabs gain in DFT. Band edges are those of the unstrained bulk crystals in HSE06, plus any spin–orbit shift from r²SCAN in VASP, lined up by the atoms' potentials in each slab's middle, and followed to the interface along any field there.", "check_against_measurements": {"summary": "The barriers were compared with published measurements on 249 pairs, whatever face was measured and with a pair's two barriers related by its measured gap, and were 0.45 eV off for electrons and 0.53 for holes (root mean square), with the largest misses on wide gaps. Their differences between two substrates under one metal beat predicting none, though for electrons only narrowly without the gaps of over 5 eV, but those between two metals on one substrate didn't: they were 0.44 eV off against 0.38, though 70% of those measured at 0.2 eV or more had the right sign. The works were compared with those of 62 pairs, mostly from liquid drops on ceramics or glass and then raised by 28% (the median by which the solid metals' calculated surface energies exceed their liquids' measured surface tensions), and were 0.76 J/m² too high on average, most of all on nitrides, SiC and diamond, and their differences were worse than predicting none (1.04 against 0.54 J/m²). The dipole is unchecked. Where two metals' barriers were calculated to differ by 0.65 eV or more, the measured difference was typically a third of that, so a ranking of metals is the calculation's, and may not hold in real contacts. The 25 electron barriers that were calculated at 0.6 eV or less, with 1.5 eV or more for holes, were 0.5 eV too low on average. About a fifth of the library was added after this comparison: most of its magnets, ordered alloys and semimetals, every crystal of over 24 atoms, and those with Pr, Nd or a noble gas. Eleven electron barriers with those metals, seven of them Cr's, were then 0.77 eV off, or 0.43 without Cr on BN, which was 2.2 eV too low. Three more were stopped unfinished.", "properties": {"electron barrier": {"bar": "missed, with an error in a change of substrate of 0.63 eV, against a bar of 0.40 and 1.31 for predicting no change", "least_change_taken_as_resolved": "0.65 eV"}, "hole barrier": {"bar": "missed, with an error in a change of substrate of 0.80 eV, against a bar of 0.40 and 1.71 for predicting no change", "least_change_taken_as_resolved": "0.8 eV"}}, "failed": {"a barrier's change between two metals on one substrate": "an error of 0.44 eV, against a bar of 0.40 and 0.38 for predicting no change", "work of separation": "an error in a change of 1.04 J/m², against a bar of 0.45 and 0.54 for predicting no change"}}, "known_limit": "Against measurements of liquid metals on crystals with a gap, this method's works of separation did worse than predicting no change. They are those of ideal, clean faces, and can be many times the measured ones, above all on diamond, SiC and nitrides.", "warnings": ["Nothing tests how far the two crystals would react in time, or whether this interface could be grown. Other faces, endings or oxygen contents can give very different values."], "caution": "Some of these results are doubtful; see the notes after them.", "substrate": {"formula": "YSF", "space_group": "P6_3/mmc", "lattice_lengths_A": [4.027, 4.027, 16.708], "face": "(10-10)", "cells_in_the_ending": 1, "outer_planes_before_relaxing": "F, YS₂ at 1.2 Å, Y₂F₂ at 2.3 Å", "on_the_relaxed_bare_face": "each element's outermost atom lies at a depth of 0.0 Å for F, 0.6 Å for S and 0.9 Å for Y", "hse06_gap_eV": 3.53, "r2scan_rvv10_gap_without_spin_orbit_coupling_eV": 2.94, "spin_orbit_coupling_included": true, "bare_ionisation_energy_eV": 6.97, "bare_electron_affinity_eV": 3.44}, "film": {"formula": "YPd3", "space_group": "Pm-3m", "lattice_lengths_A": [4.083, 4.083, 4.083], "face": "(100)", "cells_in_the_ending": 1, "outer_planes_before_relaxing": "Pd₂, YPd at 2.0 Å", "on_the_relaxed_bare_face": "each element's outermost atom lies at a depth of 0.0 Å for Pd and 1.9 Å for Y", "note": "The lattice lengths are the unstrained crystal's, and the bare levels the strained film's.", "bare_work_function_eV": 4.81}, "fit": "4 cells of YPd₃(100) on 1 of YSF(10-10), with [010] along [1-210], in 67.3 Å² and 120 atoms; the film is strained by +2.3% and −1.4% in the plane and −0.3% along its normal", "values": {"electron_barrier_eV": 1.2, "hole_barrier_eV": 2.33, "work_of_separation_J_per_m2": 1.31, "shortest_distance_across_A": 2.36, "interface_dipole_eV": 0.17}, "standard_errors": {}, "definitions": {"electron_barrier_eV": "The substrate's conduction edge less the Fermi level.", "hole_barrier_eV": "The Fermi level less the substrate's valence edge.", "work_of_separation_J_per_m2": "The energy to part the interface into two relaxed slabs, with the film still strained.", "shortest_distance_across_A": "The shortest distance between an atom of the substrate and one of the film.", "interface_dipole_eV": "How far joining raises the film's levels against the substrate's, from where a common vacuum level puts them."}, "search": ["the learned potential PET-MAD, with D3's dispersion, relaxed 32 placings of 2 pairs of endings, and has a work of separation of 1.29 J/m² for this one", "YSF ends, before relaxing and in one cell of its face, in F, YS₂ at 1.2 Å, Y₂F₂ at 2.3 Å", "YPd₃ ends, before relaxing and in one cell of its face, in Pd₂, YPd at 2.0 Å"], "other_endings": ["in the same DFT with YPd₃ ending in YPd, Pd₂ at 2.0 Å, which ranks 0.21 J/m² behind: electron barrier 0.63 eV, hole barrier 2.90 eV, dipole −0.41 eV and work of separation 1.10 J/m², with a bare work function of 3.66 eV for YPd₃ and Y–F nearest across (its joined cell's furthest atom, of F, moved 2.04 Å; less sure, for a rearranged joined cell)"], "bonding": "shortest distance across 2.36 Å (Pd–S, the film's atom first); contacts within 1.17 times their covalent radii and 0.7 Å of both atoms' shortest: Pd–S 11.9 per nm² at 2.36–2.54 Å, Pd–Y 10.4 per nm² at 2.71–3.67 Å", "structure": {"cell_A": [[4.027, 0.0, 0.0], [0.0, 16.708, 0.0], [0.0, 0.0, 46.08]], "symbols": "F Y S S Y Y F F Y S S F Y S S F Y Y F F Y S S F Y S S F Y Y F F Y S S F Y S S F Y Y F F Y S S F Y S S F Y Y F F Y S S F Y S S F Y Y F F Y S S F Y Pd Pd Pd Y Pd Pd Pd Y Pd Pd Pd Y Pd Pd Pd Y Pd Pd Pd Y Pd Pd Pd Y Pd Pd Pd Y Pd Pd Pd Y Pd Pd Pd Y Pd Pd Pd Y Pd Pd Pd Y Pd Pd Pd", "substrate_atoms": 72, "positions_from_the_learned_potential_A": [[2.01, 4.37, 6.77], [4.02, 4.14, 7.68], [0.0, 1.47, 7.32], [0.0, 6.97, 7.63], [2.01, 0.69, 8.85], [2.02, 8.2, 8.83], [2.01, 12.56, 8.88], [2.02, 3.25, 9.03], [4.03, 12.71, 10.01], [0.0, 15.52, 9.75], [0.0, 9.87, 9.85], [0.0, 4.55, 9.84], [2.01, 4.19, 11.13], [2.01, 1.5, 11.4], [2.01, 6.93, 11.17], [2.02, 13.08, 11.22], [0.0, 16.64, 12.26], [0.0, 8.44, 12.24], [0.0, 12.2, 12.22], [4.03, 4.12, 12.2], [2.01, 12.53, 13.44], [2.01, 15.27, 13.44], [2.01, 9.8, 13.44], [2.01, 4.18, 13.44], [0.0, 4.18, 14.6], [0.0, 1.44, 14.6], [0.0, 6.91, 14.6], [0.0, 12.53, 14.6], [2.01, 0.0, 15.76], [2.01, 8.35, 15.76], [2.01, 12.53, 15.76], [2.01, 4.18, 15.76], [4.03, 12.53, 16.93], [4.03, 15.27, 16.93], [4.03, 9.8, 16.93], [4.03, 4.18, 16.93], [2.01, 4.18, 18.09], [2.01, 1.44, 18.09], [2.01, 6.91, 18.09], [2.01, 12.53, 18.09], [0.0, 0.0, 19.25], [0.0, 8.35, 19.25], [0.0, 12.53, 19.25], [0.0, 4.18, 19.25], [2.01, 12.53, 20.41], [2.01, 15.27, 20.41], [2.01, 9.8, 20.41], [2.01, 4.18, 20.41], [0.0, 4.18, 21.58], [0.0, 1.44, 21.58], [0.0, 6.91, 21.58], [0.0, 12.53, 21.58], [2.02, 16.69, 22.69], [2.01, 8.35, 22.8], [2.01, 12.19, 22.7], [2.01, 3.88, 22.79], [4.02, 12.49, 23.8], [0.0, 15.26, 23.92], [4.03, 9.76, 24.07], [4.03, 4.67, 23.83], [2.01, 4.22, 25.02], [2.01, 1.48, 24.89], [2.01, 6.97, 25.29], [2.01, 12.67, 24.96], [4.01, 0.13, 26.23], [0.0, 8.38, 26.48], [4.01, 12.92, 26.31], [4.02, 4.0, 26.15], [2.0, 13.3, 27.09], [2.05, 1.35, 28.0], [2.0, 10.11, 27.43], [2.01, 15.42, 26.38], [0.05, 11.74, 39.31], [2.06, 9.65, 39.08], [0.05, 9.65, 37.23], [2.06, 11.74, 37.24], [0.05, 11.74, 35.18], [2.06, 9.65, 35.18], [0.05, 9.61, 33.16], [2.06, 11.71, 33.2], [0.04, 11.72, 31.24], [2.07, 9.59, 31.16], [0.03, 9.68, 29.1], [2.06, 11.75, 29.31], [0.05, 7.56, 39.31], [2.06, 5.47, 39.08], [0.05, 5.47, 37.23], [2.06, 7.56, 37.24], [0.05, 7.56, 35.18], [2.06, 5.47, 35.18], [0.05, 5.48, 33.14], [2.06, 7.53, 33.15], [0.05, 7.54, 31.04], [2.06, 5.52, 31.03], [0.05, 5.57, 29.02], [2.06, 7.58, 28.94], [0.05, 3.39, 39.31], [2.06, 1.29, 39.08], [0.05, 1.3, 37.23], [2.06, 3.38, 37.24], [0.05, 3.38, 35.18], [2.06, 1.3, 35.18], [0.05, 1.32, 33.15], [2.06, 3.41, 33.14], [0.05, 3.47, 31.07], [2.06, 1.33, 31.18], [0.03, 1.22, 29.19], [2.07, 3.52, 29.07], [0.05, 15.92, 39.31], [2.06, 13.83, 39.08], [0.05, 13.83, 37.23], [2.06, 15.92, 37.24], [0.05, 15.91, 35.18], [2.06, 13.83, 35.18], [0.05, 13.82, 33.21], [2.06, 15.93, 33.18], [0.04, 15.89, 31.19], [2.05, 13.8, 31.2], [0.04, 13.83, 29.26], [2.05, 15.82, 29.15]], "relaxed_positions_A": [[2.01, 4.37, 6.77], [4.02, 4.14, 7.68], [0.0, 1.47, 7.32], [0.0, 6.97, 7.63], [2.01, 0.69, 8.85], [2.02, 8.2, 8.83], [2.01, 12.56, 8.88], [2.02, 3.25, 9.03], [4.03, 12.71, 10.01], [0.0, 15.52, 9.75], [0.0, 9.87, 9.85], [0.0, 4.55, 9.84], [2.01, 4.19, 11.13], [2.01, 1.5, 11.4], [2.01, 6.93, 11.17], [2.02, 13.08, 11.22], [0.0, 16.64, 12.26], [0.0, 8.44, 12.24], [0.0, 12.2, 12.22], [4.03, 4.12, 12.2], [2.01, 12.53, 13.44], [2.01, 15.27, 13.44], [2.01, 9.8, 13.44], [2.01, 4.18, 13.44], [0.0, 4.18, 14.6], [0.0, 1.44, 14.6], [0.0, 6.91, 14.6], [0.0, 12.53, 14.6], [2.01, 0.0, 15.76], [2.01, 8.35, 15.76], [2.01, 12.53, 15.76], [2.01, 4.18, 15.76], [4.03, 12.53, 16.93], [4.03, 15.27, 16.93], [4.03, 9.8, 16.93], [4.03, 4.18, 16.93], [2.01, 4.18, 18.09], [2.01, 1.44, 18.09], [2.01, 6.91, 18.09], [2.01, 12.53, 18.09], [0.0, 0.0, 19.25], [0.0, 8.35, 19.25], [0.0, 12.53, 19.25], [0.0, 4.18, 19.25], [2.01, 12.53, 20.41], [2.01, 15.27, 20.41], [2.01, 9.8, 20.41], [2.01, 4.18, 20.41], [0.0, 4.18, 21.58], [0.0, 1.44, 21.58], [0.0, 6.91, 21.58], [0.0, 12.53, 21.58], [2.01, 16.68, 22.69], [2.02, 8.36, 22.82], [2.01, 12.52, 22.77], [2.02, 3.93, 22.76], [4.03, 12.51, 23.86], [0.0, 15.27, 23.88], [4.03, 9.76, 24.08], [4.03, 4.61, 23.83], [2.02, 4.22, 25.01], [2.02, 1.52, 24.83], [2.02, 6.93, 25.18], [2.02, 12.35, 25.12], [4.03, 0.21, 26.19], [0.01, 8.24, 26.48], [4.03, 13.25, 26.19], [4.03, 4.02, 26.15], [2.02, 13.45, 27.08], [2.04, 1.3, 27.96], [2.03, 9.79, 27.59], [2.01, 15.51, 26.29], [0.03, 11.76, 39.3], [2.04, 9.67, 39.07], [0.03, 9.67, 37.22], [2.04, 11.76, 37.24], [0.03, 11.76, 35.17], [2.04, 9.67, 35.17], [0.03, 9.64, 33.15], [2.04, 11.75, 33.17], [0.03, 11.74, 31.19], [2.04, 9.65, 31.17], [0.03, 9.7, 29.12], [2.04, 11.7, 29.16], [0.03, 7.59, 39.3], [2.04, 5.49, 39.07], [0.03, 5.5, 37.22], [2.04, 7.58, 37.24], [0.03, 7.58, 35.17], [2.04, 5.5, 35.17], [0.03, 5.51, 33.13], [2.04, 7.56, 33.13], [0.03, 7.57, 31.06], [2.04, 5.54, 31.01], [0.03, 5.59, 29.02], [2.04, 7.64, 28.91], [0.03, 3.41, 39.3], [2.04, 1.32, 39.07], [0.03, 1.32, 37.22], [2.04, 3.41, 37.24], [0.03, 3.41, 35.17], [2.04, 1.32, 35.17], [0.03, 1.35, 33.16], [2.04, 3.44, 33.14], [0.03, 3.49, 31.08], [2.04, 1.34, 31.21], [0.03, 1.25, 29.19], [2.04, 3.45, 29.04], [0.03, 15.94, 39.3], [2.04, 13.85, 39.07], [0.03, 13.85, 37.22], [2.04, 15.94, 37.24], [0.03, 15.94, 35.17], [2.04, 13.85, 35.17], [0.03, 13.84, 33.17], [2.04, 15.94, 33.18], [0.03, 15.91, 31.19], [2.04, 13.8, 31.13], [0.02, 13.85, 29.2], [2.04, 15.87, 29.13]], "largest_force_eV_per_A": 0.072}, "notes_on_the_results": {"warnings": ["The joined cell has rearranged, moving an atom of F in YSF by 4.2 Å, and another search could end elsewhere."]}, "run_times": ["structure search with the learned potential PET-MAD and D3 (120 atoms): 440 s on 16 vCPUs (AMD EPYC).", "r²SCAN+rVV10 potentials and edges of a bulk crystal in our DFT code (12 atoms): 7 s on 16 vCPUs (AMD EPYC).", "HSE06 band edges of a bulk crystal in our DFT code (12 atoms): 9 s on 16 vCPUs (AMD EPYC).", "r²SCAN+rVV10 relaxation of a slab in our DFT code, 5 runs (48 to 120 atoms): 38 to 781 s each on 16 vCPUs (AMD EPYC, Intel Xeon).", "r²SCAN+rVV10 single point of a slab in our DFT code, 5 runs (48 to 120 atoms): 52 to 635 s each on 16 vCPUs (Intel Xeon)."]}